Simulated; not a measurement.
{"series": "The ideal strength of corundum-type crystals in tension along [1 0 -1 0]", "what_changes": "the crystal", "about": "These values are gathered from the members' own records, and the series may have further members that aren't given here. A pair of members is compared in the methods that have both. The methods disagree on it if two put it in opposite orders, each by more than any stated margin, and it's otherwise too close to tell if one is within that margin. Signs are counted likewise. A percentage is null where the mean size is within the margin. Agreement between methods doesn't show that they're right.", "quantities": [{"quantity": "the peak stress, in GPa", "methods_and_checks": ["The ideal strength is the first peak of the true stress against the engineering strain, along a path that keeps the cell's periodicity and the symmetry that the load leaves. It is an upper bound for a crystal with no defects, and real ones usually fail far below it. Each functional followed its own path in VASP 6.6.1 (a patched build), but any value of HSE06's is an estimate from a single point. On the cases calculated so far, the main method missed its check against published measurements, most of them taken from abstracts or at second hand: the limit in tension should be at least the strength of the best whiskers, nanowires and sheets, and was 2.4 times that at the median of 31 axes. But it was over 10% below in 5, mostly fcc metals along [1 1 0], whose measurements are themselves doubtful. Over all, the order was right in 84% of the pairs whose measurements differ by over 30%."], "members": [{"member": "corundum-type Al2O3", "r2SCAN": 29.7, "PBEsol": 28.5, "RPBE": 22.4, "HSE06": 28.7}, {"member": "corundum-type Ga2O3", "r2SCAN": 16.9, "PBEsol": 16.4, "RPBE": 11.3, "HSE06": 16.1}], "agreement": {"margin": 0.2, "all methods": {"on_each_member's_sign": {"agree": 2, "disagree": 0}, "on_each_pair's_order": {"agree": 1, "disagree": 0}}, "PBEsol against r2SCAN": {"on_each_member's_sign": {"agree": 2, "disagree": 0}, "on_each_pair's_order": {"agree": 1, "disagree": 0}, "mean_difference": -0.85, "mean_absolute_difference_as_percent_of_the_mean_size": 3.6, "mean_absolute_difference_in_changes_between_members_as_percent_of_their_mean_size": 5.5}, "RPBE against r2SCAN": {"on_each_member's_sign": {"agree": 2, "disagree": 0}, "on_each_pair's_order": {"agree": 1, "disagree": 0}, "mean_difference": -6.45, "mean_absolute_difference_as_percent_of_the_mean_size": 27.7, "mean_absolute_difference_in_changes_between_members_as_percent_of_their_mean_size": 13.3}, "HSE06 against r2SCAN": {"on_each_member's_sign": {"agree": 2, "disagree": 0}, "on_each_pair's_order": {"agree": 1, "disagree": 0}, "mean_difference": -0.9, "mean_absolute_difference_as_percent_of_the_mean_size": 3.9, "mean_absolute_difference_in_changes_between_members_as_percent_of_their_mean_size": 1.6}}}, {"quantity": "the strain at the peak, in per cent", "methods_and_checks": ["The ideal strength is the first peak of the true stress against the engineering strain, along a path that keeps the cell's periodicity and the symmetry that the load leaves. It is an upper bound for a crystal with no defects, and real ones usually fail far below it. Each functional followed its own path in VASP 6.6.1 (a patched build), but any value of HSE06's is an estimate from a single point. On the cases calculated so far, the main method missed its check against published measurements, most of them taken from abstracts or at second hand: the limit in tension should be at least the strength of the best whiskers, nanowires and sheets, and was 2.4 times that at the median of 31 axes. But it was over 10% below in 5, mostly fcc metals along [1 1 0], whose measurements are themselves doubtful. Over all, the order was right in 84% of the pairs whose measurements differ by over 30%."], "members": [{"member": "corundum-type Al2O3", "r2SCAN": 10.8, "PBEsol": 11.5, "RPBE": 10.0}, {"member": "corundum-type Ga2O3", "r2SCAN": 10.0, "PBEsol": 10.0, "RPBE": 8.4}], "agreement": {"margin": 2.0, "all methods": {"on_each_member's_sign": {"agree": 2, "disagree": 0}, "on_each_pair's_order": {"agree": 0, "disagree": 0, "too_close_to_tell": 1}}, "PBEsol against r2SCAN": {"on_each_member's_sign": {"agree": 2, "disagree": 0}, "on_each_pair's_order": {"agree": 0, "disagree": 0, "too_close_to_tell": 1}, "mean_difference": 0.35, "mean_absolute_difference_as_percent_of_the_mean_size": 3.4, "mean_absolute_difference_in_changes_between_members_as_percent_of_their_mean_size": null}, "RPBE against r2SCAN": {"on_each_member's_sign": {"agree": 2, "disagree": 0}, "on_each_pair's_order": {"agree": 0, "disagree": 0, "too_close_to_tell": 1}, "mean_difference": -1.2, "mean_absolute_difference_as_percent_of_the_mean_size": 11.5, "mean_absolute_difference_in_changes_between_members_as_percent_of_their_mean_size": null}}}]}